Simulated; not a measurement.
{"material": "Im-3m Mo(111) on Fdd2 Sr₃As₄(010)", "family": "metals on semiconductors and insulators", "design": {"substrate": "Sr3As4", "film": "Mo", "fit": 1}, "method": "One abrupt interface between two stoichiometric slabs in vacuum, at 0 K, with the film strained to the substrate. Indices are on the axes of each space group's standard setting. Each crystal was relaxed beforehand in r²SCAN+rVV10 in VASP. The learned potential PET-MAD ranked its faces and endings, and with D3 chose the arrangement, and but for magnetic metals and some other magnets set the film's thinning and inner displacements and each slab's far face, which DFT holds as they are. r²SCAN+rVV10 in our DFT code (PAW, 480 eV, dipole correction) relaxed up to 6 Å on each side of the interface, and the same atoms of each slab alone, for up to three pairs of endings. The values are those of the pair with the highest work of separation less the cost of its two cuts, which is the potential's less what the bare slabs gain in DFT. Band edges are those of the unstrained bulk crystals in HSE06, plus any spin–orbit shift from r²SCAN in VASP, lined up by the atoms' potentials in each slab's middle, and followed to the interface along any field there.", "check_against_measurements": {"summary": "The barriers were compared with published measurements on 249 pairs, whatever face was measured and with a pair's two barriers related by its measured gap, and were 0.45 eV off for electrons and 0.53 for holes (root mean square), with the largest misses on wide gaps. Their differences between two substrates under one metal beat predicting none, though for electrons only narrowly without the gaps of over 5 eV, but those between two metals on one substrate didn't: they were 0.44 eV off against 0.38, though 70% of those measured at 0.2 eV or more had the right sign. The works were compared with those of 62 pairs, mostly from liquid drops on ceramics or glass and then raised by 28% (the median by which the solid metals' calculated surface energies exceed their liquids' measured surface tensions), and were 0.76 J/m² too high on average, most of all on nitrides, SiC and diamond, and their differences were worse than predicting none (1.04 against 0.54 J/m²). The dipole is unchecked. Where two metals' barriers were calculated to differ by 0.65 eV or more, the measured difference was typically a third of that, so a ranking of metals is the calculation's, and may not hold in real contacts. The 25 electron barriers that were calculated at 0.6 eV or less, with 1.5 eV or more for holes, were 0.5 eV too low on average. About a fifth of the library was added after this comparison: most of its magnets, ordered alloys and semimetals, every crystal of over 24 atoms, and those with Pr, Nd or a noble gas. Eleven electron barriers with those metals, seven of them Cr's, were then 0.77 eV off, or 0.43 without Cr on BN, which was 2.2 eV too low. Three more were stopped unfinished.", "properties": {"electron barrier": {"bar": "missed, with an error in a change of substrate of 0.63 eV, against a bar of 0.40 and 1.31 for predicting no change", "least_change_taken_as_resolved": "0.65 eV"}, "hole barrier": {"bar": "missed, with an error in a change of substrate of 0.80 eV, against a bar of 0.40 and 1.71 for predicting no change", "least_change_taken_as_resolved": "0.8 eV"}}, "failed": {"a barrier's change between two metals on one substrate": "an error of 0.44 eV, against a bar of 0.40 and 0.38 for predicting no change", "work of separation": "an error in a change of 1.04 J/m², against a bar of 0.45 and 0.54 for predicting no change"}}, "known_limit": "Against measurements of liquid metals on crystals with a gap, this method's works of separation did worse than predicting no change. They are those of ideal, clean faces, and can be many times the measured ones, above all on diamond, SiC and nitrides. Our DFT code often warns that a k-mesh, which is shifted off Γ, lacks the crystal's symmetry. For 107 bulk crystals with that warning, the HSE06 gaps were within 0.1 eV of VASP's. Its effect on the slabs is untested.", "warnings": ["Nothing tests how far the two crystals would react in time, or whether this interface could be grown. Other faces, endings or oxygen contents can give very different values."], "caution": "Some of these results are doubtful; see the notes after them.", "substrate": {"formula": "Sr3As4", "space_group": "Fdd2", "lattice_lengths_A": [14.872, 17.891, 5.984], "face": "(010)", "cells_in_the_ending": 1, "outer_planes_before_relaxing": "SrAs, SrAs₂ at 1.5 Å, SrAs at 2.9 Å", "on_the_relaxed_bare_face": "each element's outermost atom lies at a depth of 0.0 Å for As and 0.0 Å for Sr", "hse06_gap_eV": 1.13, "r2scan_rvv10_gap_without_spin_orbit_coupling_eV": 0.83, "spin_orbit_coupling_included": true, "bare_ionisation_energy_eV": 3.77, "bare_electron_affinity_eV": 2.64}, "film": {"formula": "Mo", "space_group": "Im-3m", "lattice_lengths_A": [3.149, 3.149, 3.149], "face": "(111)", "cells_in_the_ending": 1, "outer_planes_before_relaxing": "Mo, Mo at 0.9 Å, Mo at 1.8 Å, Mo at 2.7 Å", "note": "The lattice lengths are the unstrained crystal's, and the bare levels the strained film's.", "bare_work_function_eV": 4.0}, "fit": "5 cells of Mo(111) on 2 of Sr₃As₄(010), with [1-21] along [101], in 89.0 Å² and 135 atoms; the film is strained by +4.8% and −1.1% in the plane and −1.2% along its normal", "values": {"electron_barrier_eV": 0.6, "hole_barrier_eV": 0.53, "work_of_separation_J_per_m2": 2.47, "shortest_distance_across_A": 2.48, "interface_dipole_eV": 0.76}, "standard_errors": {}, "definitions": {"electron_barrier_eV": "The substrate's conduction edge less the Fermi level.", "hole_barrier_eV": "The Fermi level less the substrate's valence edge.", "work_of_separation_J_per_m2": "The energy to part the interface into two relaxed slabs, with the film still strained.", "shortest_distance_across_A": "The shortest distance between an atom of the substrate and one of the film.", "interface_dipole_eV": "How far joining raises the film's levels against the substrate's, from where a common vacuum level puts them."}, "search": ["the learned potential PET-MAD, with D3's dispersion, relaxed 32 placings, and has a work of separation of 2.53 J/m² for this one", "Sr₃As₄ ends, before relaxing and in one cell of its face, in SrAs, SrAs₂ at 1.5 Å, SrAs at 2.9 Å"], "other_endings": [], "bonding": "shortest distance across 2.48 Å (Mo–As, the film's atom first); contacts within 1.17 times their covalent radii and 0.7 Å of both atoms' shortest: Mo–As 25.8 per nm² at 2.48–3.16 Å, Mo–Sr 6.7 per nm² at 3.17–3.56 Å", "structure": {"cell_A": [[2.992, 7.436, 0.0], [-8.975, 7.436, 0.0], [0.0, 0.0, 46.08]], "symbols": "Sr As As Sr As As Sr Sr As As Sr As As Sr Sr As As Sr As As Sr Sr As As Sr As As Sr Sr As As Sr As As Sr Sr As As Sr As As Sr Sr As As Sr As As Sr Sr As As Sr As As Sr Sr As As Sr As As Sr Sr As As Sr As As Sr Mo Mo Mo Mo Mo Mo Mo Mo Mo Mo Mo Mo Mo Mo Mo Mo Mo Mo Mo Mo Mo Mo Mo Mo Mo Mo Mo Mo Mo Mo Mo Mo Mo Mo Mo Mo Mo Mo Mo Mo Mo Mo Mo Mo Mo Mo Mo Mo Mo Mo Mo Mo Mo Mo Mo Mo Mo Mo Mo Mo Mo Mo Mo Mo Mo", "substrate_atoms": 70, "positions_from_the_learned_potential_A": [[1.48, 3.94, 6.83], [-1.53, 4.97, 6.73], [-6.03, 8.73, 7.95], [-5.98, 14.81, 8.29], [-0.03, 6.24, 8.22], [-7.56, 9.88, 9.56], [-4.6, 11.14, 9.64], [-6.16, 7.48, 11.15], [-6.11, 13.56, 11.21], [-4.47, 9.88, 12.58], [-7.47, 11.15, 12.62], [-1.48, 5.0, 12.67], [-6.09, 8.71, 14.05], [2.84, 7.4, 14.11], [-4.64, 11.12, 15.61], [1.39, 4.99, 15.67], [0.01, 1.28, 17.05], [-5.98, 7.44, 17.1], [-5.97, 13.59, 17.14], [-4.6, 9.88, 18.52], [1.35, 3.75, 18.58], [-3.14, 7.47, 20.09], [-0.11, 6.16, 20.14], [-7.47, 9.88, 21.53], [-1.49, 3.72, 21.57], [1.51, 5.0, 21.61], [-0.08, 1.3, 23.11], [-0.16, 7.41, 22.95], [-7.35, 11.05, 24.51], [-1.51, 5.13, 24.33], [-5.03, 9.41, 27.46], [2.86, 7.2, 25.86], [0.54, 5.88, 28.12], [-8.27, 9.09, 28.17], [-4.05, 12.12, 27.23], [-4.5, 3.94, 6.83], [-4.53, 12.41, 6.73], [-0.05, 8.73, 7.95], [-2.99, 7.37, 8.29], [-6.02, 6.24, 8.22], [-1.58, 9.88, 9.56], [-1.61, 3.7, 9.64], [-0.17, 7.48, 11.15], [-3.12, 6.13, 11.21], [-1.48, 2.44, 12.58], [-4.48, 3.72, 12.62], [-4.47, 12.43, 12.67], [-0.11, 8.71, 14.05], [-3.14, 7.4, 14.11], [-1.65, 3.69, 15.61], [-4.6, 4.99, 15.67], [-2.98, 8.71, 17.05], [0.01, 7.44, 17.1], [-2.98, 6.16, 17.14], [-1.61, 2.44, 18.52], [-1.65, 11.19, 18.58], [2.84, 7.47, 20.09], [-6.09, 6.16, 20.14], [-1.48, 9.88, 21.53], [-4.48, 11.15, 21.57], [-4.47, 5.0, 21.61], [-3.02, 8.72, 23.07], [-6.1, 7.36, 23.09], [-1.63, 11.22, 24.49], [-4.65, 12.41, 24.36], [-0.59, 9.07, 27.43], [-2.85, 7.22, 26.22], [-5.97, 7.46, 26.25], [-3.98, 4.2, 27.61], [-1.21, 3.45, 26.62], [-6.9, 11.49, 39.35], [0.48, 6.02, 38.63], [-5.9, 13.94, 37.94], [-6.9, 11.46, 36.95], [0.47, 6.01, 36.08], [-5.91, 13.94, 35.19], [-6.9, 11.45, 34.24], [0.48, 5.99, 33.35], [-5.9, 13.92, 32.42], [-6.88, 11.45, 31.52], [0.5, 5.95, 30.74], [-5.88, 13.88, 29.71], [-6.9, 11.28, 28.97], [1.47, 8.51, 39.35], [-3.12, 3.05, 38.63], [-0.52, 3.53, 37.94], [1.48, 8.48, 36.95], [-3.12, 3.04, 36.08], [-0.52, 3.53, 35.19], [1.47, 8.48, 34.24], [-3.12, 3.02, 33.28], [-0.52, 3.5, 32.44], [1.45, 8.45, 31.54], [-3.11, 2.99, 30.64], [-0.51, 3.49, 29.85], [1.4, 8.35, 29.04], [-2.72, 10.0, 39.35], [-4.31, 11.97, 38.63], [-4.71, 5.02, 37.94], [-2.71, 9.97, 36.95], [-4.31, 11.96, 36.08], [-4.71, 5.01, 35.19], [-2.72, 9.97, 34.24], [-4.31, 11.95, 33.3], [-4.71, 5.0, 32.46], [-2.69, 9.95, 31.51], [-4.29, 11.98, 30.62], [-4.75, 5.04, 29.85], [-2.67, 9.85, 28.99], [-2.12, 5.54, 39.35], [-3.71, 7.51, 38.63], [-1.12, 7.99, 37.94], [-2.11, 5.51, 36.95], [-3.71, 7.5, 36.08], [-1.12, 7.99, 35.19], [-2.12, 5.5, 34.24], [-3.71, 7.49, 33.32], [-1.12, 7.97, 32.44], [-2.12, 5.49, 31.57], [-3.71, 7.46, 30.66], [-1.16, 7.9, 29.76], [-2.09, 5.38, 29.13], [-6.31, 7.03, 39.35], [-7.9, 9.0, 38.63], [-5.3, 9.48, 37.94], [-6.3, 7.0, 36.95], [-7.9, 8.99, 36.08], [-5.31, 9.47, 35.19], [-6.31, 6.99, 34.24], [-7.91, 8.97, 33.35], [-5.3, 9.46, 32.51], [-6.32, 6.99, 31.57], [-7.9, 8.92, 30.74], [-5.25, 9.44, 29.93], [-6.24, 7.24, 28.88]], "relaxed_positions_A": [[1.48, 3.94, 6.83], [-1.53, 4.97, 6.73], [-6.03, 8.73, 7.95], [-5.98, 14.81, 8.29], [-0.03, 6.24, 8.22], [-7.56, 9.88, 9.56], [-4.6, 11.14, 9.64], [-6.16, 7.48, 11.15], [-6.11, 13.56, 11.21], [-4.47, 9.88, 12.58], [-7.47, 11.15, 12.62], [-1.48, 5.0, 12.67], [-6.09, 8.71, 14.05], [2.84, 7.4, 14.11], [-4.64, 11.12, 15.61], [1.39, 4.99, 15.67], [0.01, 1.28, 17.05], [-5.98, 7.44, 17.1], [-5.97, 13.59, 17.14], [-4.6, 9.88, 18.52], [1.35, 3.75, 18.58], [-3.14, 7.47, 20.09], [-0.11, 6.16, 20.14], [-7.47, 9.88, 21.53], [-1.49, 3.72, 21.57], [1.51, 5.0, 21.61], [-0.08, 1.26, 23.1], [-0.14, 7.42, 22.95], [-7.35, 11.02, 24.5], [-1.46, 5.11, 24.3], [-4.95, 9.31, 27.46], [2.79, 7.2, 25.93], [0.44, 5.95, 28.16], [-8.28, 9.15, 28.23], [-4.11, 12.05, 27.23], [-4.5, 3.94, 6.83], [-4.53, 12.41, 6.73], [-0.05, 8.73, 7.95], [-2.99, 7.37, 8.29], [-6.02, 6.24, 8.22], [-1.58, 9.88, 9.56], [-1.61, 3.7, 9.64], [-0.17, 7.48, 11.15], [-3.12, 6.13, 11.21], [-1.48, 2.44, 12.58], [-4.48, 3.72, 12.62], [-4.47, 12.43, 12.67], [-0.11, 8.71, 14.05], [-3.14, 7.4, 14.11], [-1.65, 3.69, 15.61], [-4.6, 4.99, 15.67], [-2.98, 8.71, 17.05], [0.01, 7.44, 17.1], [-2.98, 6.16, 17.14], [-1.61, 2.44, 18.52], [-1.65, 11.19, 18.58], [2.84, 7.47, 20.09], [-6.09, 6.16, 20.14], [-1.48, 9.88, 21.53], [-4.48, 11.15, 21.57], [-4.47, 5.0, 21.61], [-3.03, 8.71, 23.07], [-6.11, 7.35, 23.08], [-1.65, 11.2, 24.49], [-4.66, 12.42, 24.38], [-0.54, 9.13, 27.43], [-2.76, 7.22, 26.16], [-5.97, 7.37, 26.3], [-4.01, 4.24, 27.58], [-1.16, 3.53, 26.66], [-6.92, 11.49, 39.38], [0.46, 6.02, 38.66], [-5.92, 13.94, 37.97], [-6.92, 11.46, 36.98], [0.45, 6.02, 36.1], [-5.93, 13.94, 35.21], [-6.92, 11.46, 34.26], [0.47, 6.0, 33.4], [-5.92, 13.92, 32.46], [-6.88, 11.44, 31.56], [0.49, 5.97, 30.78], [-5.85, 13.88, 29.74], [-6.96, 11.36, 29.03], [1.45, 8.52, 39.38], [-3.14, 3.05, 38.66], [-0.54, 3.53, 37.97], [1.46, 8.49, 36.98], [-3.14, 3.04, 36.1], [-0.54, 3.53, 35.21], [1.45, 8.48, 34.26], [-3.14, 3.03, 33.36], [-0.52, 3.52, 32.5], [1.46, 8.46, 31.6], [-3.11, 2.99, 30.74], [-0.54, 3.52, 29.89], [1.39, 8.37, 29.07], [-2.74, 10.0, 39.38], [-4.33, 11.97, 38.66], [-4.73, 5.02, 37.97], [-2.73, 9.97, 36.98], [-4.33, 11.96, 36.1], [-4.73, 5.02, 35.21], [-2.74, 9.97, 34.26], [-4.33, 11.96, 33.36], [-4.73, 5.0, 32.51], [-2.71, 9.95, 31.55], [-4.29, 11.95, 30.68], [-4.76, 5.03, 29.88], [-2.65, 9.82, 29.0], [-2.14, 5.54, 39.38], [-3.73, 7.51, 38.66], [-1.14, 7.99, 37.97], [-2.13, 5.51, 36.98], [-3.73, 7.5, 36.1], [-1.14, 7.99, 35.21], [-2.14, 5.51, 34.26], [-3.73, 7.5, 33.38], [-1.14, 7.96, 32.49], [-2.14, 5.49, 31.62], [-3.72, 7.46, 30.73], [-1.15, 7.91, 29.8], [-2.13, 5.43, 29.15], [-6.33, 7.03, 39.38], [-7.92, 9.0, 38.66], [-5.32, 9.48, 37.97], [-6.32, 7.0, 36.98], [-7.92, 8.99, 36.1], [-5.33, 9.48, 35.21], [-6.33, 6.99, 34.26], [-7.92, 8.98, 33.4], [-5.31, 9.46, 32.55], [-6.32, 7.0, 31.59], [-7.9, 8.94, 30.79], [-5.25, 9.43, 29.92], [-6.25, 7.17, 28.91]], "largest_force_eV_per_A": 0.079}, "notes_on_the_results": {"warnings": ["The joined cell has rearranged, moving an atom of As in Sr₃As₄ by 2.1 Å, and another search could end elsewhere.", "The crystals have begun to react or mix, and the values include that. These atoms have lost at least half of their shortest bonds to their own crystal, and are bonded to the other: 5 As of Sr₃As₄ (from As to Mo)."]}, "run_times": ["structure search with the learned potential PET-MAD and D3 (135 atoms): 243 s on 16 vCPUs (AMD EPYC).", "r²SCAN+rVV10 potentials and edges of a bulk crystal in our DFT code (14 atoms): 22 s on 16 vCPUs (AMD EPYC).", "HSE06 band edges of a bulk crystal in our DFT code (14 atoms): 25 s on 16 vCPUs (AMD EPYC).", "r²SCAN+rVV10 relaxation of a slab in our DFT code, 3 runs (65 to 135 atoms): 71 to 432 s each on 16 vCPUs (AMD EPYC, Intel Xeon).", "r²SCAN+rVV10 single point of a slab in our DFT code (135 atoms): 240 s on 60 vCPUs (Intel Xeon).", "r²SCAN+rVV10 single point of a slab in our DFT code, 2 runs (65 to 70 atoms): 114 to 144 s each on 16 vCPUs (AMD EPYC, Intel Xeon)."]}